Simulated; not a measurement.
{"material": "R-3m Ba₂NF(10-14) on Ibam SiS₂(010)", "family": "junctions of semiconductors and insulators", "design": {"substrate": "SiS2", "film": "Ba2NF", "fit": 1}, "method": "One abrupt interface between two stoichiometric slabs in vacuum, at 0 K, with the film strained to the substrate. Indices are on the axes of each space group's standard setting. Each crystal was relaxed beforehand in r²SCAN+rVV10 in VASP. The learned potential PET-MAD ranked its faces and endings, and with D3 chose the arrangement, and but for magnetic metals and some other magnets set the film's thinning and inner displacements and each slab's far face, which DFT holds as they are. r²SCAN+rVV10 in our DFT code (PAW, 480 eV, dipole correction) relaxed up to 6 Å on each side of the interface, and the same atoms of each slab alone, for up to three pairs of endings. The values are those of the pair with the highest work of separation less the cost of its two cuts, which is the potential's less what the bare slabs gain in DFT. Band edges are those of the unstrained bulk crystals in HSE06, plus any spin–orbit shift from r²SCAN in VASP, lined up by the atoms' potentials in each slab's middle, and followed to the interface along any field there.", "check_against_measurements": {"summary": "The valence offsets were compared with published measurements on 103 pairs, whatever face was measured, and the conduction offsets on 40, many of them derived from measured gaps. They were 0.91 and 0.93 eV off (root mean square). Half of the valence offsets were within 0.38 eV, but 19 missed by over 1 eV, and the worst by 3.9 eV. Sorted afterwards, those with a face that is said to be made neutral by a partly filled plane, or with a warning of a field, did no better than predicting no change, and those with a gap of over 6 eV were about 1.2 eV off. The work and the dipole are unchecked. About a fifth of the library was added after this comparison: most of its magnets, ordered alloys and semimetals, every crystal of over 24 atoms, and those with Pr, Nd or a noble gas.", "properties": {"valence offset": {"bar": "missed, with a mean error in a change of 0.92 eV, against a bar of 0.35 and 1.76 for predicting no change", "least_change_taken_as_resolved": "0.95 eV"}, "conduction offset": {"bar": "missed, with a mean error in a change of 0.70 eV, against a bar of 0.35 and 1.42 for predicting no change", "least_change_taken_as_resolved": "0.95 eV"}}}, "known_limit": "Our DFT code often warns that a k-mesh, which is shifted off Γ, lacks the crystal's symmetry. For 107 bulk crystals with that warning, the HSE06 gaps were within 0.1 eV of VASP's. Its effect on the slabs is untested.", "warnings": ["Nothing tests how far the two crystals would react in time, or whether this interface could be grown. Other faces, endings or oxygen contents can give very different values."], "substrate": {"formula": "SiS2", "space_group": "Ibam", "lattice_lengths_A": [5.58, 9.494, 5.525], "face": "(010)", "cells_in_the_ending": 1, "outer_planes_before_relaxing": "S₂, Si₂ at 1.1 Å, S₂ at 2.3 Å", "on_the_relaxed_bare_face": "each element's outermost atom lies at a depth of 0.0 Å for S and 1.2 Å for Si", "hse06_gap_eV": 3.88, "r2scan_rvv10_gap_without_spin_orbit_coupling_eV": 3.13, "spin_orbit_coupling_included": false, "bare_ionisation_energy_eV": 6.88, "bare_electron_affinity_eV": 3.01}, "film": {"formula": "Ba2NF", "space_group": "R-3m", "lattice_lengths_A": [3.977, 3.977, 19.709], "face": "(10-14)", "cells_in_the_ending": 1, "outer_planes_before_relaxing": "Ba₂NF, Ba₂NF at 2.9 Å", "on_the_relaxed_bare_face": "each element's outermost atom lies at a depth of 0.0 Å for Ba, 0.3 Å for F and 0.4 Å for N", "note": "The lattice lengths are the unstrained crystal's, and the bare levels the strained film's.", "hse06_gap_eV": 1.84, "r2scan_rvv10_gap_without_spin_orbit_coupling_eV": 1.1, "spin_orbit_coupling_included": true, "bare_ionisation_energy_eV": 2.77, "bare_electron_affinity_eV": 0.93}, "fit": "2 cells of Ba₂NF(10-14) on 2 of SiS₂(010), with [20-2-1] along [101], in 61.6 Å² and 112 atoms; the film is strained by −1.0% and −2.3% in the plane and +1.1% along its normal", "values": {"valence_offset_eV": 2.9, "conduction_offset_eV": 0.86, "work_of_separation_J_per_m2": 0.33, "shortest_distance_across_A": 3.44, "interface_dipole_eV": -1.21, "alignment": "staggered (type II), with the lower conduction edge in SiS₂ and the higher valence edge in Ba₂NF"}, "standard_errors": {}, "definitions": {"valence_offset_eV": "The film's valence edge less the substrate's.", "conduction_offset_eV": "The film's conduction edge less the substrate's.", "work_of_separation_J_per_m2": "The energy to part the interface into two relaxed slabs, with the film still strained.", "shortest_distance_across_A": "The shortest distance between an atom of the substrate and one of the film.", "interface_dipole_eV": "How far joining raises the film's levels against the substrate's, from where a common vacuum level puts them."}, "search": ["the learned potential PET-MAD, with D3's dispersion, relaxed 32 placings, and has a work of separation of 0.45 J/m² for this one", "SiS₂ ends, before relaxing and in one cell of its face, in S₂, Si₂ at 1.1 Å, S₂ at 2.3 Å", "Ba₂NF ends, before relaxing and in one cell of its face, in Ba₂NF, Ba₂NF at 2.9 Å"], "other_endings": [], "bonding": "shortest distance across 3.44 Å (Ba–S, the film's atom first); contacts within 1.17 times their covalent radii and 0.7 Å of both atoms' shortest: Ba–S 9.7 per nm² at 3.44–3.65 Å", "structure": {"cell_A": [[5.525, 5.58, 0.0], [-5.525, 5.58, 0.0], [0.0, 0.0, 53.76]], "symbols": "S S Si Si S S S S Si Si S S S S Si Si S S S S Si Si S S S S Si Si S S S S Si Si S S S S Si Si S S S S Si Si S S Ba N F Ba Ba N F Ba Ba N F Ba Ba N F Ba Ba N F Ba Ba N F Ba Ba N F Ba Ba N F Ba Ba N F Ba Ba N F Ba Ba N F Ba Ba N F Ba Ba N F Ba Ba N F Ba Ba N F Ba Ba N F Ba", "substrate_atoms": 48, "positions_from_the_learned_potential_A": [[-0.0, 3.94, 6.91], [-2.76, 7.23, 6.9], [-1.38, 8.37, 8.06], [1.38, 2.79, 8.06], [-0.0, 1.63, 9.19], [2.76, 3.95, 9.2], [-2.76, 6.75, 11.77], [0.0, 4.41, 11.77], [1.38, 5.58, 12.9], [4.14, 5.58, 12.9], [2.76, 4.41, 14.02], [0.0, 1.17, 14.02], [0.0, 3.96, 16.51], [-2.76, 7.2, 16.51], [-1.38, 8.37, 17.64], [1.38, 2.79, 17.64], [0.0, 1.62, 18.77], [2.76, 3.96, 18.77], [-2.76, 6.76, 21.13], [-0.01, 4.4, 21.13], [-4.15, 5.58, 22.21], [-1.38, 5.58, 22.24], [2.74, 4.41, 23.42], [-0.01, 6.73, 23.42], [-0.0, 9.52, 6.91], [2.76, 7.23, 6.9], [-1.38, 2.79, 8.06], [1.38, 8.37, 8.06], [-0.0, 7.21, 9.19], [-2.77, 3.95, 9.2], [2.76, 6.75, 11.77], [0.0, 9.99, 11.77], [-4.14, 5.58, 12.9], [-1.38, 5.58, 12.9], [-2.76, 4.41, 14.02], [0.0, 6.75, 14.02], [0.0, 9.54, 16.51], [2.76, 7.2, 16.51], [-1.38, 2.79, 17.64], [1.38, 8.37, 17.64], [0.0, 7.2, 18.77], [-2.76, 3.96, 18.77], [2.77, 6.76, 21.16], [-0.02, 9.97, 21.14], [1.37, 5.58, 22.24], [4.13, 5.57, 22.27], [-2.77, 4.42, 23.4], [0.01, 1.16, 23.41], [1.8, 8.73, 46.86], [-1.16, 2.93, 46.46], [1.68, 5.82, 46.62], [1.55, 2.94, 46.58], [-1.09, 3.06, 43.91], [1.62, 3.0, 43.89], [4.36, 5.76, 44.03], [1.54, 5.69, 43.76], [-1.12, 5.77, 41.05], [1.53, 5.73, 40.98], [-1.23, 2.94, 40.97], [4.2, 5.69, 40.88], [1.62, 5.75, 38.2], [4.27, 5.71, 38.12], [1.51, 2.91, 38.12], [-1.35, 2.88, 38.03], [1.6, 8.52, 35.34], [-1.27, 2.9, 35.27], [1.49, 5.68, 35.27], [1.39, 2.86, 35.18], [-1.18, 2.92, 32.49], [1.47, 2.87, 32.42], [4.23, 5.66, 32.41], [1.37, 5.63, 32.32], [-1.27, 5.71, 29.61], [1.38, 5.59, 29.6], [-1.35, 2.83, 29.37], [4.1, 5.55, 29.46], [1.45, 5.67, 26.71], [1.39, 8.38, 26.92], [-1.44, 5.53, 26.86], [-1.52, 2.63, 26.5], [4.56, 5.94, 46.86], [-3.92, 5.72, 46.46], [-1.08, 8.61, 46.62], [-1.21, 5.73, 46.58], [-3.86, 5.85, 43.91], [-1.14, 5.79, 43.89], [1.59, 8.55, 44.03], [-1.23, 8.48, 43.76], [1.64, 2.98, 41.05], [-1.23, 8.52, 40.98], [-3.99, 5.73, 40.97], [1.43, 8.48, 40.88], [-1.14, 8.54, 38.2], [1.51, 8.5, 38.12], [-1.25, 5.7, 38.12], [-4.11, 5.67, 38.03], [4.36, 5.73, 35.34], [-4.03, 5.69, 35.27], [-1.27, 8.47, 35.27], [-1.37, 5.65, 35.18], [-3.94, 5.71, 32.49], [-1.29, 5.66, 32.42], [1.47, 8.45, 32.41], [-1.39, 8.42, 32.32], [1.49, 2.93, 29.61], [-1.38, 8.38, 29.57], [-4.11, 5.61, 29.38], [1.35, 8.33, 29.45], [-1.31, 8.46, 26.73], [4.15, 5.61, 26.95], [1.32, 2.74, 26.82], [-4.28, 5.43, 26.52]], "relaxed_positions_A": [[-0.0, 3.94, 6.91], [-2.76, 7.23, 6.9], [-1.38, 8.37, 8.06], [1.38, 2.79, 8.06], [-0.0, 1.63, 9.19], [2.76, 3.95, 9.2], [-2.76, 6.75, 11.77], [0.0, 4.41, 11.77], [1.38, 5.58, 12.9], [4.14, 5.58, 12.9], [2.76, 4.41, 14.02], [0.0, 1.17, 14.02], [0.0, 3.96, 16.51], [-2.76, 7.2, 16.51], [-1.38, 8.37, 17.64], [1.38, 2.79, 17.64], [0.0, 1.62, 18.77], [2.76, 3.96, 18.77], [-2.76, 6.75, 21.21], [0.01, 4.41, 21.22], [-4.14, 5.56, 22.32], [-1.38, 5.58, 22.34], [2.74, 4.42, 23.56], [-0.01, 6.74, 23.53], [-0.0, 9.52, 6.91], [2.76, 7.23, 6.9], [-1.38, 2.79, 8.06], [1.38, 8.37, 8.06], [-0.0, 7.21, 9.19], [-2.77, 3.95, 9.2], [2.76, 6.75, 11.77], [0.0, 9.99, 11.77], [-4.14, 5.58, 12.9], [-1.38, 5.58, 12.9], [-2.76, 4.41, 14.02], [0.0, 6.75, 14.02], [0.0, 9.54, 16.51], [2.76, 7.2, 16.51], [-1.38, 2.79, 17.64], [1.38, 8.37, 17.64], [0.0, 7.2, 18.77], [-2.76, 3.96, 18.77], [2.78, 6.75, 21.27], [-0.03, 9.96, 21.24], [1.38, 5.58, 22.36], [4.14, 5.56, 22.4], [-2.76, 4.39, 23.48], [0.03, 1.13, 23.53], [1.72, 8.65, 46.79], [-1.24, 2.85, 46.4], [1.6, 5.74, 46.56], [1.47, 2.86, 46.51], [-1.18, 2.98, 43.85], [1.54, 2.92, 43.83], [4.27, 5.68, 43.97], [1.45, 5.61, 43.7], [-1.2, 5.69, 40.99], [1.45, 5.65, 40.92], [-1.31, 2.86, 40.91], [4.11, 5.61, 40.82], [1.54, 5.67, 38.14], [4.19, 5.63, 38.06], [1.43, 2.84, 38.06], [-1.43, 2.8, 37.97], [1.52, 8.44, 35.28], [-1.35, 2.82, 35.21], [1.41, 5.6, 35.2], [1.31, 2.78, 35.12], [-1.26, 2.84, 32.43], [1.39, 2.79, 32.35], [4.15, 5.58, 32.35], [1.29, 5.55, 32.26], [-1.31, 5.67, 29.53], [1.37, 5.58, 29.48], [-1.36, 2.84, 29.28], [4.09, 5.56, 29.44], [1.47, 5.68, 26.69], [1.42, 8.43, 26.89], [-1.42, 5.55, 26.83], [-1.52, 2.68, 26.45], [4.48, 5.86, 46.79], [-4.0, 5.64, 46.4], [-1.17, 8.53, 46.56], [-1.29, 5.65, 46.51], [-3.94, 5.77, 43.85], [-1.22, 5.71, 43.83], [1.51, 8.47, 43.97], [-1.31, 8.4, 43.7], [1.56, 2.9, 40.99], [-1.31, 8.44, 40.92], [-4.07, 5.65, 40.91], [1.35, 8.4, 40.82], [-1.22, 8.46, 38.14], [1.43, 8.42, 38.06], [-1.33, 5.63, 38.06], [-4.19, 5.59, 37.97], [4.28, 5.65, 35.28], [-4.12, 5.61, 35.21], [-1.35, 8.39, 35.2], [-1.45, 5.57, 35.12], [-4.03, 5.63, 32.43], [-1.37, 5.58, 32.35], [1.39, 8.37, 32.35], [-1.47, 8.34, 32.26], [1.45, 2.88, 29.53], [-1.39, 8.37, 29.44], [-4.12, 5.62, 29.33], [1.34, 8.34, 29.43], [-1.29, 8.47, 26.69], [4.19, 5.66, 26.91], [1.34, 2.77, 26.81], [-4.27, 5.48, 26.5]], "largest_force_eV_per_A": 0.025}, "notes_on_the_results": {"warnings": ["Alone, the slab of Ba₂NF carries a field, by which its bare levels were moved 0.21 eV."]}, "run_times": ["structure search with the learned potential PET-MAD and D3 (112 atoms): 219 s on 16 vCPUs (AMD EPYC).", "r²SCAN+rVV10 potentials and edges of a bulk crystal in our DFT code, 2 runs (4 to 6 atoms): 4 to 5 s each on 16 vCPUs (AMD EPYC).", "HSE06 band edges of a bulk crystal in our DFT code, 2 runs (4 to 6 atoms): 5 to 7 s each on 16 vCPUs (AMD EPYC).", "r²SCAN+rVV10 relaxation of a slab in our DFT code, 2 runs (48 to 112 atoms): 32 to 301 s each on 16 vCPUs (Intel Xeon).", "r²SCAN+rVV10 single point of a slab in our DFT code, 2 runs (48 to 112 atoms): 35 to 316 s each on 16 vCPUs (Intel Xeon).", "r²SCAN+rVV10 relaxation of a slab in our DFT code (64 atoms): 354 s on 16 vCPUs (Intel Xeon).", "r²SCAN+rVV10 single point of a slab in our DFT code (64 atoms): 166 s on 16 vCPUs (AMD EPYC)."]}